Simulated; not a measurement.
{"series": "Adsorption of the chlorosilanes on bare AlN(10-10), beyond DFT", "what_changes": "the number of Cl", "about": "These values are gathered from the members' own records, and the series may have further members that aren't given here. A pair of members is compared in the methods that have both. The methods disagree on it if two put it in opposite orders, each by more than any stated margin, and it's otherwise too close to tell if one is within that margin. Signs are counted likewise. A percentage is null where the mean size is within the margin. Agreement between methods doesn't show that they're right.", "quantities": [{"quantity": "adsorption energy, in eV", "methods_and_checks": ["Plane-wave PAW DFT, with one adsorbate in a periodic slab's cell. A learned potential proposed the poses, r²SCAN+rVV10 relaxed the best, and the other functionals took its lowest structure, which they relaxed again on metals and left as it was elsewhere, so another form may be lower in them. Each value is for the lowest structure found in which the adsorbate stays whole, counted from the clean slab and the free adsorbate, and is negative for binding. A member that reacted in every start, or in effect in its lowest structure, is missing. Reactions weren't searched for and no barrier was calculated, so a member with no remark on a lower product may be only metastable too. Members can also differ in their cell, as each one's coverage shows, and unlike surfaces in their slab's thickness and in how fully they're ended. The methods beyond DFT are single points on r²SCAN+rVV10's structures. The RPA takes the whole slab and PBEsol's orbitals, and rSE adds renormalised single excitations. A CCSD(T)-corrected value is RPA+rSE's on the slab, or failing that r²SCAN+rVV10's, plus CCSD(T)'s difference from it on a capped cluster."], "members": [{"member": "SiH4", "note": "1.1 per nm²; H partly bonded to the surface's Al at 1.89 Å; the search also met a lower product of a reaction, at -2.58 eV in r²SCAN+rVV10; in r²SCAN+rVV10 its class is unchecked against measurements; in RPA+rSE its class is unchecked against measurements", "RPA+rSE": -0.52, "RPA": -0.39, "r²SCAN+rVV10": -0.58, "rev-vdW-DF2": -0.53, "RPBE-D3": -0.54, "HSE06-D3": -0.71, "ωB97M-V": -0.6}, {"member": "SiCl4", "note": "1.1 per nm²; Cl partly bonded to the surface's Al at 2.67 Å; the search also met a lower product of a reaction, at -3.58 eV in r²SCAN+rVV10; in r²SCAN+rVV10 its class is unchecked against measurements; in RPA+rSE its class is unchecked against measurements", "RPA+rSE": -0.68, "RPA": -0.48, "r²SCAN+rVV10": -0.75, "rev-vdW-DF2": -0.64, "RPBE-D3": -0.63, "HSE06-D3": -0.98, "ωB97M-V": -0.84}], "agreement": {"margin": 0.05, "all methods": {"on_each_member's_sign": {"agree": 2, "disagree": 0}, "on_each_pair's_order": {"agree": 1, "disagree": 0}}, "RPA against RPA+rSE": {"on_each_member's_sign": {"agree": 2, "disagree": 0}, "on_each_pair's_order": {"agree": 1, "disagree": 0}, "mean_difference": 0.165, "mean_absolute_difference_as_percent_of_the_mean_size": 27.5, "mean_absolute_difference_in_changes_between_members_as_percent_of_their_mean_size": 43.8}, "r²SCAN+rVV10 against RPA+rSE": {"on_each_member's_sign": {"agree": 2, "disagree": 0}, "on_each_pair's_order": {"agree": 1, "disagree": 0}, "mean_difference": -0.065, "mean_absolute_difference_as_percent_of_the_mean_size": 10.8, "mean_absolute_difference_in_changes_between_members_as_percent_of_their_mean_size": 6.3}, "rev-vdW-DF2 against RPA+rSE": {"on_each_member's_sign": {"agree": 2, "disagree": 0}, "on_each_pair's_order": {"agree": 1, "disagree": 0}, "mean_difference": 0.015, "mean_absolute_difference_as_percent_of_the_mean_size": 4.2, "mean_absolute_difference_in_changes_between_members_as_percent_of_their_mean_size": 31.3}, "RPBE-D3 against RPA+rSE": {"on_each_member's_sign": {"agree": 2, "disagree": 0}, "on_each_pair's_order": {"agree": 1, "disagree": 0}, "mean_difference": 0.015, "mean_absolute_difference_as_percent_of_the_mean_size": 5.8, "mean_absolute_difference_in_changes_between_members_as_percent_of_their_mean_size": 43.8}, "HSE06-D3 against RPA+rSE": {"on_each_member's_sign": {"agree": 2, "disagree": 0}, "on_each_pair's_order": {"agree": 1, "disagree": 0}, "mean_difference": -0.245, "mean_absolute_difference_as_percent_of_the_mean_size": 40.8, "mean_absolute_difference_in_changes_between_members_as_percent_of_their_mean_size": 68.7}, "ωB97M-V against RPA+rSE": {"on_each_member's_sign": {"agree": 2, "disagree": 0}, "on_each_pair's_order": {"agree": 1, "disagree": 0}, "mean_difference": -0.12, "mean_absolute_difference_as_percent_of_the_mean_size": 20.0, "mean_absolute_difference_in_changes_between_members_as_percent_of_their_mean_size": 50.0}}}]}